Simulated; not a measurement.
{"formula": "MgPdCm2O6", "space_group": "P2_1/c", "property": "orbital make-up of the electronic states", "method": {"name": "r²SCAN, with Löwdin's projections of the states", "program": "our DFT code", "known_error": "In our tests on 61 crystals, our DFT code and VASP agreed within 0.05 eV on a centre and 1 point on a share nine times in ten, but another choice of orbitals often changes a share by 10 to 60% of itself, and typically moves a centre by 0.1 eV, or by 0.3 for an early metal's d and 0.7 for a metal's p."}, "notes": ["Our DFT code projects the states on free atoms' orbitals, made orthogonal by Löwdin's method, and our own script averages over energy, so counts and shares are approximate.", "A shell's centre is the mean energy of the middle 80% of its filled states, over all its element's atoms, and its marks are the means around their 10% and 90% points. Its count includes its share of the bonds, so a formally empty shell has one too.", "What a shell has below the lowest energy that is counted, as in the 2s bands of N, O and F, is left out, so its count can be short.", "Energies are from the valence-band top, and states are counted down to −12 eV. A shell may have gaps between its marks, so its centre is a mean and needn't be a level. Weight in a distant band can pull a mark far out, and the centre too.", "In reality the 5f states of Cm are much changed by spin–orbit coupling and by correlation, which are left out, so their figures are only a rough guide.", "The shares of the highest filled and the lowest empty state are means over any states that are degenerate with them. Those within 0.3 eV can differ, since a flatter band nearby can outweigh that state.", "The rest of the states lies in shells that aren't named, such as most elements' outer s, or in no orbital, as between the atoms. Most metals' empty p shells aren't projected on, so their neighbours' counts and shares take in part of that weight.", "The d shell of Cm is wide enough to take in part of the neighbours' states, so its weight in the filled states can be too high.", "The remaining notes are on the crystal's structure and ground state.", "Nearly all the compounds of Cm from which the hull is built are copies of like elements' compounds, so a missing competing phase is likelier than usual.", "The gap in r²SCAN is typically 20 to 30% too narrow, by our tests.", "With spin–orbit coupling a gap in r²SCAN is usually too narrow, so it needn't be nearer the real one than the gap without.", "r²SCAN can choose the wrong magnetic order, or give one to a crystal that really has none."], "values": {"filled_shells": {"Pd 4d": {"electrons_per_atom": 7.9, "centre_eV": -3.97, "lower_mark_eV": -5.8, "upper_mark_eV": -0.8}, "Cm 6d": {"electrons_per_atom": 1.2, "centre_eV": -3.23, "lower_mark_eV": -5.4, "upper_mark_eV": -0.9}, "Cm 5f": {"electrons_per_atom": 7.1, "centre_eV": -0.83, "lower_mark_eV": -2.2, "upper_mark_eV": -0.2}, "O 2p": {"electrons_per_atom": 4.9, "centre_eV": -2.75, "lower_mark_eV": -5.3, "upper_mark_eV": -0.7}}, "shares_within_0.3_eV_of_the_valence_band_top_percent": {"Cm 5f": 51, "O 2p": 37, "Pd 4d": 8, "Cm 6d": 2, "the rest": 2}, "shares_within_0.3_eV_of_the_conduction_band_bottom_percent": {"O 2p": 44, "Pd 4d": 41, "Cm 6d": 3, "Cm 5f": 2, "the rest": 9}, "shares_of_the_highest_filled_state_percent": {"O 2p": 46, "Cm 5f": 37, "Pd 4d": 14, "Cm 6d": 3, "the rest": 1}, "shares_of_the_lowest_empty_state_percent": {"Pd 4d": 42, "O 2p": 42, "Cm 6d": 3, "Cm 5f": 1, "the rest": 12}}, "structure": {"cell": {"a": 5.43, "b": 5.673, "c": 9.475, "beta": 124.82}, "sites": [["Mg", "2a", 0, 0, 0], ["Pd", "2d", 0.5, 0, 0.5], ["Cm", "4e", 0.2654, 0.0614, 0.7494], ["O", "4e", 0.1537, 0.0306, 0.253], ["O", "4e", 0.2527, 0.6988, 0.0507], ["O", "4e", 0.3583, 0.2055, 0.0526]], "relaxed_in": "r²SCAN", "starting_structure": "a guess, made by putting other elements into another crystal's structure, with its cell estimated from like compounds, by learned potentials and a fit to DFT's volumes"}, "ground_state": {"method": "r²SCAN", "program": "our DFT code", "energy_above_hull_meV_per_atom": 0, "magnetic_order": "antiferromagnetic"}, "run_times": {"this_property": ["Our DFT code, r²SCAN single point with density of states (20 atoms, 100 k-points, 700-point k-mesh for the density of states, spin-polarised): 4.4 min on 16 vCPUs (Intel Xeon)."]}}